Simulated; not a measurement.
{"formula": "FrLuCuS3", "space_group": "Cmcm", "property": "relaxed structure and formation energy", "method": {"name": "r²SCAN+rVV10", "program": "dft", "known_error": "On compounds with a large volume per atom in our tests, it missed measured formation enthalpies by 0.06 eV per atom and volumes by 1.7% on average."}, "notes": ["A learned potential took the relaxation's first steps, and DFT finished it. No distortion of lower symmetry was looked for, except any that an order of spins or orbitals brings, so the crystal may be unstable against one.", "The values with spin–orbit coupling rest on a further run, with no atom moved and the spins started along c. All the others leave it out.", "The hull is built from a list of measured and predicted phases of these elements, in the same method. Most of those were relaxed by a learned potential and then loosely by DFT, which in a few left the potential's cell as it was.", "The states at the Fermi level are averaged over about 0.1 eV.", "A label such as S1 counts that element's sites, in the structure's order.", "Our list of phases has no other structure of this formula, so none was compared.", "Nearly all the compounds of Fr from which the hull is built are copies of like elements' compounds, so a missing competing phase is likelier than usual.", "Francium has no stable isotope, so this crystal is radioactive.", "r²SCAN+rVV10 can give a metal moments that are too large, or that the real one lacks, and can choose the wrong order."], "caution": "Some of these results are doubtful; see the notes after them.", "structure": {"cell": {"a": 3.913, "b": 15.218, "c": 10.375}, "sites": [["Fr", "4c", 0, 0.2643, 0.25], ["Lu", "4a", 0, 0, 0], ["Cu", "4c", 0, 0.5463, 0.25], ["S", "4c", 0, 0.9634, 0.25], ["S", "8f", 0, 0.3864, 0.5541]], "relaxed_in": "r²SCAN+rVV10", "before_relaxation": {"source": "a guess, made by putting other elements into another crystal's structure, with its cell estimated from like compounds, by learned potentials and a fit to DFT's volumes", "space_group": "Cmcm", "cell": {"a": 3.921, "b": 15.378, "c": 10.384}, "sites": [["Fr", "4c", 0, 0.2623, 0.25], ["Lu", "4a", 0, 0, 0], ["Cu", "4c", 0, 0.5405, 0.25], ["S", "4c", 0, 0.9572, 0.25], ["S", "8f", 0, 0.3859, 0.5587]]}}, "values": {"formation_energy_eV_per_atom": -1.467, "energy_above_hull_meV_per_atom": 16, "band_gap_eV": 0.0, "states_at_fermi_level_per_eV_per_atom": 0.51, "unenhanced_sommerfeld_coefficient_mJ_per_K2_per_mol_of_atoms": 1.21, "density_g_per_cm3": 6.0, "volume_Å3_per_atom": 25.74, "magnetic_order": "antiferromagnetic", "kind_of_order_is_decided_in_this_method": false, "net_moment_μB_per_formula_unit": 0.0, "formation_energy_with_spin_orbit_eV_per_atom": -1.467, "band_gap_with_spin_orbit_eV": 0.0, "states_at_fermi_level_with_spin_orbit_per_eV_per_atom": 0.52, "dimensions_of_bonding": 3, "is_polar": false, "nearest_neighbours_Å": {"Cu–S": 2.28, "Lu–S": 2.65, "Fr–S": 3.61}, "neighbours": {"Fr": "8 S (2 at 3.61, 4 at 3.64 and 2 at 3.66 Å)", "Lu": "6 S (2 at 2.65 and 4 at 2.67 Å) [LuS₆ octahedron, angles 86 to 94°]", "Cu": "4 S (2 at 2.28 and 2 at 2.33 Å) [CuS₄ tetrahedron, angles 104 to 126°]", "S1": "2 Cu at 2.33 Å (114° apart), 2 Lu at 2.65 Å and 2 Fr at 3.61 Å", "S2": "1 Cu at 2.28 Å, 2 Lu at 2.67 Å and 3 Fr (2 at 3.64 and 1 at 3.66 Å)"}, "shortest_distances_of_other_pairs_Å": {"Lu–Cu": 3.32, "Fr–Cu": 3.85, "Fr–Fr": 3.91, "Lu–Lu": 3.91, "Cu–Cu": 3.91}, "lowest_mixture_of_other_formulas": [{"formula": "FrCu3S3", "space_group": "Pm-3n", "share_of_atoms": 0.389, "formation_energy_eV_per_atom": -0.59, "structure_is_by_analogy": true}, {"formula": "FrLuS2", "space_group": "P6_3/mmc", "share_of_atoms": 0.343, "formation_energy_eV_per_atom": -2.07, "structure_is_by_analogy": true}, {"formula": "FrLu7S11", "space_group": "Cmce", "share_of_atoms": 0.22, "formation_energy_eV_per_atom": -2.311, "structure_is_by_analogy": true}, {"formula": "Fr2S5", "space_group": "P2_12_12_1", "share_of_atoms": 0.049, "formation_energy_eV_per_atom": -0.735, "structure_is_by_analogy": true}], "energy_above_that_mixture_meV_per_atom": 16}, "notes_on_the_results": {"notes": ["Through its 6 S, Lu shares edges with 2 Lu and 4 Cu, and corners with 2 Lu (Lu–S–Lu 156°). Through its 4 S, Cu shares edges with 4 Lu, and corners with 2 Cu (Cu–S–Cu 114°). That count leaves out Fr.", "The formation energy is relative to bcc Fr (a calculated form, as the solid has never been made), hcp Lu (ferromagnetic in r²SCAN+rVV10, unlike the real metal; the moments lower that metal by about 25 meV per Lu atom), fcc Cu and orthorhombic S₈.", "The relaxed crystal is itself among the listed phases, one built by analogy with a form of CsCeCuS₃.", "The magnetic order is undecided, since the lowest states are too close to rank with confidence."]}, "run_times": {"relaxation_and_ground_state": ["The learned potential PET-MAD, first guess at the structure, which DFT may not use (12 atoms): 12 s on 4 vCPUs (Intel Xeon).", "r²SCAN+rVV10 single point, 2 runs (12 atoms): 71 s (120 k-points, light settings) and 2.2 min (48 k-points, spin-polarised) on 4 vCPUs (Intel Xeon).", "r²SCAN+rVV10 single point, 16 runs (spin-polarised): from 16 s (12 atoms, 160 k-points, light settings) to 97 s (24 atoms, 60 k-points, light settings) on 16 vCPUs, summing to 14 min.", "r²SCAN+rVV10 relaxation (12 atoms, 120 k-points, spin-polarised, 8 steps): 3.9 min on 16 vCPUs (Intel Xeon).", "r²SCAN+rVV10 single point with band energies (24 atoms, 160 k-points, bands at 108 k-points, spin-polarised): 1.8 min on 16 vCPUs (AMD EPYC).", "r²SCAN+rVV10 single point with density of states (24 atoms, 32 k-points, 256-point k-mesh for the density of states, spin-polarised): 43 s on 16 vCPUs (AMD EPYC).", "r²SCAN+rVV10+SOC single point with density of states (24 atoms, 32 k-points, 256-point k-mesh for the density of states): 27 min on 16 vCPUs (Intel Xeon).", "Together these used 13 vCPU-hours."]}}